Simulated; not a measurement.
{"material": "Pnma SrCO₃(100) on P-3m1 HfSe₂(0001)", "family": "junctions of semiconductors and insulators", "design": {"substrate": "HfSe2", "film": "SrCO3", "fit": 1}, "method": "One abrupt interface between two stoichiometric slabs in vacuum, at 0 K, with the film strained to the substrate. Indices are on the axes of each space group's standard setting. Each crystal was relaxed beforehand in r²SCAN+rVV10 in VASP. The learned potential PET-MAD ranked its faces and endings, and with D3 chose the arrangement, and but for magnetic metals and some other magnets set the film's thinning and inner displacements and each slab's far face, which DFT holds as they are. r²SCAN+rVV10 in our DFT code (PAW, 480 eV, dipole correction) relaxed up to 6 Å on each side of the interface, and the same atoms of each slab alone, for up to three pairs of endings. The values are those of the pair with the highest work of separation less the cost of its two cuts, which is the potential's less what the bare slabs gain in DFT. Band edges are those of the unstrained bulk crystals in HSE06, plus any spin–orbit shift from r²SCAN in VASP, lined up by the atoms' potentials in each slab's middle, and followed to the interface along any field there.", "check_against_measurements": {"summary": "The valence offsets were compared with published measurements on 103 pairs, whatever face was measured, and the conduction offsets on 40, many of them derived from measured gaps. They were 0.91 and 0.93 eV off (root mean square). Half of the valence offsets were within 0.38 eV, but 19 missed by over 1 eV, and the worst by 3.9 eV. Sorted afterwards, those with a face that is said to be made neutral by a partly filled plane, or with a warning of a field, did no better than predicting no change, and those with a gap of over 6 eV were about 1.2 eV off. The work and the dipole are unchecked. About a fifth of the library was added after this comparison: most of its magnets, ordered alloys and semimetals, every crystal of over 24 atoms, and those with Pr, Nd or a noble gas.", "properties": {"valence offset": {"bar": "missed, with a mean error in a change of 0.92 eV, against a bar of 0.35 and 1.76 for predicting no change", "least_change_taken_as_resolved": "0.95 eV"}, "conduction offset": {"bar": "missed, with a mean error in a change of 0.70 eV, against a bar of 0.35 and 1.42 for predicting no change", "least_change_taken_as_resolved": "0.95 eV"}}}, "warnings": ["Nothing tests how far the two crystals would react in time, or whether this interface could be grown. Other faces, endings or oxygen contents can give very different values."], "substrate": {"formula": "HfSe2", "space_group": "P-3m1", "lattice_lengths_A": [3.755, 3.755, 6.19], "face": "(0001)", "cells_in_the_ending": 1, "outer_planes_before_relaxing": "Se, Hf at 1.6 Å", "on_the_relaxed_bare_face": "each element's outermost atom lies at a depth of 0.0 Å for Se and 1.6 Å for Hf", "hse06_gap_eV": 1.0, "r2scan_rvv10_gap_without_spin_orbit_coupling_eV": 0.78, "spin_orbit_coupling_included": true, "bare_ionisation_energy_eV": 5.87, "bare_electron_affinity_eV": 4.87}, "film": {"formula": "SrCO3", "space_group": "Pnma", "lattice_lengths_A": [5.914, 5.107, 8.407], "face": "(100)", "cells_in_the_ending": 1, "outer_planes_before_relaxing": "CO₃, Sr₂ at 1.0 Å, CO₃ at 1.9 Å, CO₃ at 3.0 Å", "on_the_relaxed_bare_face": "each element's outermost atom lies at a depth of 0.0 Å for O, 0.0 Å for C and 0.8 Å for Sr", "note": "The lattice lengths are the unstrained crystal's, and the bare levels the strained film's.", "hse06_gap_eV": 6.4, "r2scan_rvv10_gap_without_spin_orbit_coupling_eV": 5.05, "spin_orbit_coupling_included": true, "bare_ionisation_energy_eV": 7.22, "bare_electron_affinity_eV": 0.82}, "fit": "2 cells of SrCO₃(100) on 7 of HfSe₂(0001), with [011] along [5-4-10], in 85.5 Å² and 224 atoms; the film is strained by +2.3% and −2.8% in the plane and +0.1% along its normal", "values": {"valence_offset_eV": -1.23, "conduction_offset_eV": 4.17, "work_of_separation_J_per_m2": 0.25, "shortest_distance_across_A": 2.97, "interface_dipole_eV": 0.12, "alignment": "straddling (type I), with the lower conduction edge in HfSe₂ and the higher valence edge in HfSe₂"}, "standard_errors": {}, "definitions": {"valence_offset_eV": "The film's valence edge less the substrate's.", "conduction_offset_eV": "The film's conduction edge less the substrate's.", "work_of_separation_J_per_m2": "The energy to part the interface into two relaxed slabs, with the film still strained.", "shortest_distance_across_A": "The shortest distance between an atom of the substrate and one of the film.", "interface_dipole_eV": "How far joining raises the film's levels against the substrate's, from where a common vacuum level puts them."}, "search": ["the learned potential PET-MAD, with D3's dispersion, relaxed 32 placings, and has a work of separation of 0.27 J/m² for this one", "HfSe₂ ends, before relaxing and in one cell of its face, in Se, Hf at 1.6 Å", "SrCO₃ ends, before relaxing and in one cell of its face, in CO₃, Sr₂ at 1.0 Å, CO₃ at 1.9 Å, CO₃ at 3.0 Å"], "other_endings": [], "bonding": "shortest distance across 2.97 Å (C–Se, the film's atom first); contacts within 1.17 times their covalent radii and 0.7 Å of both atoms' shortest: Sr–Se 1.2 per nm² at 3.68 Å", "structure": {"cell_A": [[-1.877, 9.755, 0.0], [-7.51, -6.503, 0.0], [0.0, 0.0, 57.6]], "symbols": "Se Hf Se Se Hf Se Se Hf Se Se Hf Se Se Hf Se Se Hf Se Se Hf Se Se Hf Se Se Hf Se Se Hf Se Se Hf Se Se Hf Se Se Hf Se Se Hf Se Se Hf Se Se Hf Se Se Hf Se Se Hf Se Se Hf Se Se Hf Se Se Hf Se Se Hf Se Se Hf Se Se Hf Se Se Hf Se Se Hf Se Se Hf Se Se Hf Se C O O O Sr Sr O O O C C O O O Sr Sr O O O C C O O O Sr Sr O O O C C O O O Sr Sr O O O C C O O O Sr Sr O O O C C O O O Sr Sr O O O C C O O O Sr Sr O O O C C O O O Sr Sr O O O C C O O O Sr Sr O O O C C O O O Sr Sr O O O C C O O O Sr Sr O O O C C O O O Sr Sr O O O C C O O O Sr Sr O O O C C O O O Sr Sr O O O C", "substrate_atoms": 84, "positions_from_the_learned_potential_A": [[-3.76, -2.17, 6.84], [-5.64, -3.26, 8.39], [-5.63, -1.08, 9.94], [-3.75, -2.17, 13.05], [-5.63, -3.25, 14.6], [-5.63, -1.08, 16.16], [-3.75, -2.17, 19.24], [-5.63, -3.25, 20.8], [-5.63, -1.08, 22.35], [-3.75, -2.17, 25.47], [-5.64, -3.23, 27.03], [-5.62, -1.06, 28.57], [-5.63, 1.08, 6.84], [-7.51, -0.01, 8.39], [-7.51, 2.17, 9.94], [-5.63, 1.08, 13.05], [-7.51, -0.0, 14.6], [-7.51, 2.17, 16.16], [-5.63, 1.08, 19.24], [-7.51, -0.0, 20.8], [-7.51, 2.17, 22.35], [-5.64, 1.08, 25.44], [-7.52, 0.02, 27.02], [-7.49, 2.18, 28.56], [-1.88, 1.08, 6.84], [-3.76, -0.01, 8.39], [-3.76, 2.17, 9.94], [-1.88, 1.08, 13.05], [-3.75, -0.0, 14.6], [-3.75, 2.17, 16.16], [-1.88, 1.08, 19.24], [-3.75, -0.0, 20.8], [-3.75, 2.17, 22.35], [-1.85, 1.07, 25.44], [-3.75, 0.01, 26.98], [-3.74, 2.18, 28.46], [-3.76, 4.33, 6.84], [-5.64, 3.25, 8.39], [-5.63, 5.42, 9.94], [-3.75, 4.34, 13.05], [-5.63, 3.25, 14.6], [-5.63, 5.42, 16.16], [-3.75, 4.34, 19.24], [-5.63, 3.25, 20.8], [-5.63, 5.42, 22.35], [-3.77, 4.37, 25.43], [-5.64, 3.24, 26.99], [-5.63, 5.41, 28.59], [-7.51, 4.33, 6.84], [-1.88, 9.75, 8.39], [-7.51, -4.33, 9.94], [-7.51, 4.34, 13.05], [0.0, 0.0, 14.6], [-7.51, -4.34, 16.16], [-7.51, 4.34, 19.24], [0.0, 0.0, 20.8], [-7.51, -4.34, 22.35], [-7.51, 4.37, 25.46], [-9.36, 3.26, 27.03], [-7.53, -4.31, 28.58], [-7.51, -2.17, 6.84], [-1.88, 3.25, 8.39], [-1.88, 5.42, 9.94], [-7.51, -2.17, 13.05], [-1.88, 3.25, 14.6], [-1.88, 5.42, 16.16], [-7.51, -2.17, 19.24], [-1.88, 3.25, 20.8], [-1.88, 5.42, 22.35], [-7.47, -2.15, 25.45], [-1.88, 3.27, 26.94], [-1.88, 5.41, 28.51], [-1.88, 7.59, 6.84], [-3.76, 6.5, 8.39], [-1.88, -1.08, 9.94], [-1.88, 7.59, 13.05], [-3.75, 6.5, 14.6], [-1.88, -1.08, 16.16], [-1.88, 7.59, 19.24], [-3.75, 6.5, 20.8], [-1.88, -1.08, 22.35], [-1.88, 7.61, 25.47], [-3.75, 6.5, 27.01], [-1.87, -1.07, 28.6], [-7.23, -5.55, 50.73], [-0.98, 0.72, 50.68], [-6.82, -4.33, 50.66], [-8.26, 3.23, 50.76], [-1.49, 2.99, 49.71], [-6.36, 4.82, 49.92], [-7.28, -1.7, 48.93], [-7.7, 0.48, 49.04], [-1.88, 5.53, 49.05], [-8.13, -0.72, 48.98], [-7.2, -5.58, 47.81], [-1.99, 9.47, 47.82], [-7.82, 4.42, 47.81], [-0.54, 1.9, 47.73], [-3.44, 5.26, 46.97], [-6.26, -2.89, 46.86], [-1.48, 6.79, 46.03], [-6.88, -0.45, 45.99], [-1.06, 4.6, 45.99], [-8.14, -0.69, 45.98], [-7.16, -5.65, 44.9], [-0.9, 0.56, 44.9], [-6.78, -4.42, 44.89], [-8.15, 3.16, 44.85], [-1.54, 3.05, 43.97], [-6.23, 4.68, 43.92], [-7.21, -1.72, 43.04], [-7.72, 0.46, 43.0], [-1.84, 5.44, 42.99], [-8.09, -0.77, 42.99], [-7.2, -5.57, 41.94], [-1.94, 9.46, 41.93], [-7.82, 4.48, 41.94], [-0.58, 1.88, 41.89], [-3.43, 5.24, 41.01], [-6.25, -2.89, 40.96], [-1.52, 6.76, 40.08], [-6.89, -0.4, 40.03], [-1.0, 4.58, 40.04], [-8.14, -0.69, 40.03], [-7.16, -5.65, 38.98], [-0.9, 0.56, 38.98], [-6.78, -4.42, 38.97], [-8.15, 3.16, 38.93], [-1.54, 3.05, 38.05], [-6.23, 4.68, 38.0], [-7.21, -1.72, 37.12], [-7.72, 0.46, 37.08], [-1.84, 5.44, 37.07], [-8.09, -0.77, 37.07], [-7.2, -5.58, 35.99], [-1.99, 9.47, 35.98], [-7.82, 4.42, 35.99], [-0.54, 1.9, 35.95], [-3.44, 5.24, 35.08], [-6.25, -2.89, 35.0], [-1.48, 6.77, 34.24], [-6.89, -0.46, 34.17], [-1.05, 4.58, 34.22], [-8.15, -0.71, 34.18], [-7.15, -5.63, 32.98], [-0.9, 0.63, 32.95], [-6.73, -4.42, 32.95], [-8.19, 3.14, 32.97], [-1.61, 3.11, 32.12], [-6.16, 4.63, 32.15], [-7.32, -1.73, 31.33], [-7.74, 0.47, 31.31], [-1.9, 5.54, 31.51], [-8.15, -0.74, 31.36], [-3.47, -2.3, 50.73], [-4.74, -2.54, 50.68], [-3.06, -1.08, 50.66], [-4.51, 6.48, 50.76], [-5.25, -0.26, 49.71], [-2.6, 8.07, 49.92], [-3.53, 1.55, 48.93], [-3.95, 3.73, 49.04], [-5.63, 2.28, 49.05], [-4.38, 2.53, 48.98], [-3.45, -2.33, 47.81], [-5.75, 6.22, 47.82], [-4.07, 7.67, 47.81], [-4.3, -1.36, 47.73], [-7.19, 2.0, 46.97], [-2.5, 0.36, 46.86], [-5.23, 3.53, 46.03], [-3.13, 2.8, 45.99], [-4.81, 1.35, 45.99], [-4.39, 2.56, 45.98], [-3.4, -2.4, 44.9], [-4.66, -2.69, 44.9], [-3.03, -1.17, 44.89], [-4.39, 6.41, 44.85], [-5.29, -0.2, 43.97], [-2.48, 7.93, 43.92], [-3.45, 1.53, 43.04], [-3.97, 3.71, 43.0], [-5.6, 2.19, 42.99], [-4.34, 2.48, 42.99], [-3.45, -2.32, 41.94], [-5.7, 6.21, 41.93], [-4.07, 7.73, 41.94], [-4.33, -1.37, 41.89], [-7.19, 1.99, 41.01], [-2.49, 0.36, 40.96], [-5.27, 3.51, 40.08], [-3.13, 2.85, 40.03], [-4.76, 1.33, 40.04], [-4.39, 2.56, 40.03], [-3.4, -2.4, 38.98], [-4.66, -2.69, 38.98], [-3.03, -1.17, 38.97], [-4.39, 6.41, 38.93], [-5.29, -0.2, 38.05], [-2.48, 7.93, 38.0], [-3.45, 1.53, 37.12], [-3.97, 3.71, 37.08], [-5.6, 2.19, 37.07], [-4.34, 2.48, 37.07], [-3.45, -2.32, 36.0], [-5.75, 6.22, 35.98], [-4.07, 7.67, 35.99], [-4.29, -1.35, 35.95], [-7.19, 1.99, 35.08], [-2.5, 0.37, 35.0], [-5.24, 3.52, 34.2], [-3.14, 2.79, 34.21], [-4.82, 1.33, 34.19], [-4.39, 2.54, 34.17], [-3.42, -2.37, 32.98], [-4.68, -2.61, 32.93], [-2.99, -1.16, 32.96], [-4.45, 6.41, 33.0], [-5.39, -0.13, 32.08], [-2.44, 7.88, 32.18], [-3.54, 1.53, 31.41], [-3.95, 3.73, 31.36], [-5.64, 2.29, 31.34], [-4.38, 2.52, 31.35]], "relaxed_positions_A": [[-3.76, -2.17, 6.84], [-5.64, -3.26, 8.39], [-5.63, -1.08, 9.94], [-3.75, -2.17, 13.05], [-5.63, -3.25, 14.6], [-5.63, -1.08, 16.16], [-3.75, -2.17, 19.24], [-5.63, -3.25, 20.8], [-5.63, -1.08, 22.35], [-3.75, -2.17, 25.45], [-5.63, -3.23, 27.02], [-5.62, -1.06, 28.56], [-5.63, 1.08, 6.84], [-7.51, -0.01, 8.39], [-7.51, 2.17, 9.94], [-5.63, 1.08, 13.05], [-7.51, 0.0, 14.6], [-7.51, 2.17, 16.16], [-5.63, 1.08, 19.24], [-7.51, 0.0, 20.8], [-7.51, 2.17, 22.35], [-5.65, 1.08, 25.43], [-7.52, 0.01, 27.02], [-7.49, 2.18, 28.56], [-1.88, 1.08, 6.84], [-3.76, -0.01, 8.39], [-3.76, 2.17, 9.94], [-1.88, 1.08, 13.05], [-3.75, 0.0, 14.6], [-3.75, 2.17, 16.16], [-1.88, 1.08, 19.24], [-3.75, 0.0, 20.8], [-3.75, 2.17, 22.35], [-1.85, 1.07, 25.42], [-3.75, 0.02, 26.96], [-3.73, 2.18, 28.46], [-3.76, 4.33, 6.84], [-5.64, 3.25, 8.39], [-5.63, 5.42, 9.94], [-3.75, 4.34, 13.05], [-5.63, 3.25, 14.6], [-5.63, 5.42, 16.16], [-3.75, 4.34, 19.24], [-5.63, 3.25, 20.8], [-5.63, 5.42, 22.35], [-3.78, 4.37, 25.42], [-5.64, 3.25, 26.98], [-5.62, 5.42, 28.58], [-7.51, 4.33, 6.84], [-1.88, 9.75, 8.39], [-7.51, -4.33, 9.94], [-7.51, 4.34, 13.05], [0.0, 0.0, 14.6], [-7.51, -4.34, 16.16], [-7.51, 4.34, 19.24], [0.0, 0.0, 20.8], [-7.51, -4.34, 22.35], [-7.52, 4.37, 25.45], [-9.37, 3.26, 27.02], [-7.52, -4.31, 28.57], [-7.51, -2.17, 6.84], [-1.88, 3.25, 8.39], [-1.88, 5.42, 9.94], [-7.51, -2.17, 13.05], [-1.88, 3.25, 14.6], [-1.88, 5.42, 16.16], [-7.51, -2.17, 19.24], [-1.88, 3.25, 20.8], [-1.88, 5.42, 22.35], [-7.48, -2.15, 25.44], [-1.88, 3.27, 26.94], [-1.88, 5.4, 28.51], [-1.88, 7.59, 6.84], [-3.76, 6.5, 8.39], [-1.88, -1.08, 9.94], [-1.88, 7.59, 13.05], [-3.75, 6.5, 14.6], [-1.88, -1.08, 16.16], [-1.88, 7.59, 19.24], [-3.75, 6.5, 20.8], [-1.88, -1.08, 22.35], [-1.88, 7.61, 25.45], [-3.74, 6.51, 27.0], [-1.88, -1.07, 28.58], [-7.23, -5.56, 50.74], [-0.98, 0.71, 50.68], [-6.82, -4.34, 50.66], [-8.26, 3.22, 50.77], [-1.49, 2.98, 49.72], [-6.36, 4.81, 49.92], [-7.28, -1.71, 48.94], [-7.7, 0.48, 49.04], [-1.87, 5.52, 49.05], [-8.13, -0.73, 48.99], [-7.2, -5.59, 47.82], [-1.99, 9.46, 47.82], [-7.82, 4.42, 47.81], [-0.54, 1.89, 47.74], [-3.44, 5.25, 46.98], [-6.26, -2.9, 46.87], [-1.48, 6.78, 46.03], [-6.88, -0.46, 45.99], [-1.06, 4.59, 46.0], [-8.14, -0.7, 45.99], [-7.15, -5.66, 44.91], [-0.9, 0.56, 44.9], [-6.78, -4.42, 44.9], [-8.15, 3.15, 44.86], [-1.54, 3.04, 43.98], [-6.23, 4.67, 43.92], [-7.21, -1.73, 43.04], [-7.72, 0.45, 43.0], [-1.84, 5.43, 43.0], [-8.09, -0.78, 42.99], [-7.2, -5.58, 41.95], [-1.94, 9.45, 41.94], [-7.82, 4.47, 41.94], [-0.58, 1.88, 41.9], [-3.43, 5.23, 41.01], [-6.25, -2.89, 40.97], [-1.52, 6.75, 40.08], [-6.89, -0.41, 40.04], [-1.0, 4.57, 40.04], [-8.14, -0.7, 40.03], [-7.15, -5.66, 38.99], [-0.9, 0.56, 38.98], [-6.78, -4.42, 38.98], [-8.15, 3.15, 38.94], [-1.54, 3.04, 38.06], [-6.23, 4.67, 38.0], [-7.21, -1.73, 37.12], [-7.72, 0.45, 37.08], [-1.84, 5.43, 37.08], [-8.09, -0.78, 37.07], [-7.2, -5.58, 36.0], [-2.0, 9.47, 35.99], [-7.82, 4.41, 35.99], [-0.54, 1.9, 35.96], [-3.44, 5.23, 35.1], [-6.24, -2.89, 35.01], [-1.48, 6.77, 34.25], [-6.89, -0.46, 34.18], [-1.05, 4.58, 34.23], [-8.15, -0.71, 34.2], [-7.16, -5.63, 33.0], [-0.91, 0.62, 32.98], [-6.73, -4.43, 32.96], [-8.19, 3.14, 32.99], [-1.62, 3.12, 32.16], [-6.16, 4.61, 32.18], [-7.32, -1.72, 31.32], [-7.74, 0.47, 31.3], [-1.9, 5.54, 31.51], [-8.15, -0.74, 31.36], [-3.47, -2.31, 50.74], [-4.74, -2.54, 50.68], [-3.06, -1.09, 50.66], [-4.51, 6.48, 50.77], [-5.25, -0.27, 49.72], [-2.6, 8.07, 49.92], [-3.53, 1.54, 48.94], [-3.95, 3.73, 49.04], [-5.63, 2.27, 49.05], [-4.37, 2.52, 48.99], [-3.45, -2.34, 47.82], [-5.75, 6.21, 47.82], [-4.07, 7.67, 47.81], [-4.3, -1.36, 47.74], [-7.19, 2.0, 46.98], [-2.5, 0.35, 46.87], [-5.23, 3.53, 46.03], [-3.13, 2.79, 45.99], [-4.81, 1.34, 46.0], [-4.39, 2.55, 45.99], [-3.4, -2.41, 44.91], [-4.66, -2.7, 44.9], [-3.03, -1.17, 44.9], [-4.39, 6.4, 44.86], [-5.29, -0.21, 43.98], [-2.48, 7.92, 43.92], [-3.45, 1.53, 43.04], [-3.97, 3.71, 43.0], [-5.6, 2.18, 43.0], [-4.34, 2.47, 42.99], [-3.45, -2.32, 41.95], [-5.7, 6.2, 41.94], [-4.07, 7.72, 41.94], [-4.33, -1.38, 41.9], [-7.19, 1.98, 41.01], [-2.49, 0.36, 40.97], [-5.27, 3.5, 40.08], [-3.13, 2.84, 40.04], [-4.76, 1.32, 40.04], [-4.39, 2.55, 40.03], [-3.4, -2.41, 38.99], [-4.66, -2.7, 38.98], [-3.03, -1.17, 38.98], [-4.39, 6.4, 38.94], [-5.29, -0.21, 38.06], [-2.48, 7.92, 38.0], [-3.45, 1.53, 37.12], [-3.97, 3.71, 37.08], [-5.6, 2.18, 37.08], [-4.34, 2.47, 37.07], [-3.45, -2.33, 36.0], [-5.75, 6.21, 35.99], [-4.06, 7.67, 36.0], [-4.29, -1.35, 35.96], [-7.19, 1.98, 35.1], [-2.5, 0.36, 35.01], [-5.24, 3.52, 34.22], [-3.14, 2.79, 34.22], [-4.82, 1.33, 34.2], [-4.4, 2.54, 34.19], [-3.42, -2.37, 32.99], [-4.68, -2.62, 32.94], [-3.0, -1.16, 32.97], [-4.45, 6.4, 33.01], [-5.4, -0.12, 32.11], [-2.43, 7.87, 32.22], [-3.53, 1.52, 31.41], [-3.94, 3.72, 31.35], [-5.63, 2.28, 31.34], [-4.37, 2.51, 31.35]], "largest_force_eV_per_A": 0.058}, "run_times": ["structure search with the learned potential PET-MAD and D3 (224 atoms): 709 s on 16 vCPUs (AMD EPYC).", "r²SCAN+rVV10 potentials and edges of a bulk crystal in our DFT code, 2 runs (3 to 20 atoms): 3 to 7 s each on 16 vCPUs (AMD EPYC).", "HSE06 band edges of a bulk crystal in our DFT code, 2 runs (3 to 20 atoms): 6 to 9 s each on 16 vCPUs (AMD EPYC).", "r²SCAN+rVV10 relaxation of a slab in our DFT code, 3 runs (84 to 224 atoms): 64 to 696 s each on 16 vCPUs (AMD EPYC).", "r²SCAN+rVV10 single point of a slab in our DFT code (224 atoms): 619 s on 60 vCPUs (AMD EPYC).", "r²SCAN+rVV10 single point of a slab in our DFT code, 2 runs (84 to 140 atoms): 93 to 211 s each on 16 vCPUs (AMD EPYC, Intel Xeon)."]}